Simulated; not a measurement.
{"material": "A monolayer of SnTe, of SnS's type, at +4% strain along x (with y held), with 180° walls", "series": ["180° walls in a monolayer of SnTe: the strain along x (with y held) changes"], "method": "Plane-wave PAW DFT in VASP, with static nuclei and no spin or spin–orbit coupling, for a free-standing layer. The layer's type of structure is assumed, and it may never have been made in that form. Stripes of the two polarities, with two uncharged walls along the first lattice vector, are relaxed in r²SCAN+rVV10, PBEsol and LDA, each on its own uniform layer's lattice, at 400 eV and 8×1 k-points in the wider cell. The starts aren't shaken, so a wall may be at a minimum or at the top of its barrier to motion, and no reconstruction was searched for. The FFT grids are set by hand, so that compared runs share them, and VASP warns wherever one is under its accurate size.", "definitions": "The layer has two puckered planes, in a rectangular cell of 4 atoms. Its polar shift is the metals' along x (armchair), against the chalcogens that they face across the layer. A wall's energy is half the stripes' over the uniform layer's in the same cell, per length, and is negative if stripes are preferred. It's a lone wall's only where the stripes reach nearly the whole uniform shift. Its width is twice the uniform shift over the steepest gradient between rows, and so can't be much under their spacing.", "known_errors": ["These walls weren't checked against measurements. Their energy follows the depth of the polar well, which differs widely between the methods."], "doubts": ["Some of these results are doubtful; see the notes after them."], "walls that start on a row with an upper metal, in a period of 6 cells": {"the_stripes_vanish_in": ["PBEsol", "LDA"], "energy_of_a_wall_meV_per_A": {"r²SCAN+rVV10": 42.69}, "share_of_the_uniform_shift_that_the_stripes_reach": {"r²SCAN+rVV10": 0.74}, "r²SCAN+rVV10": {"distance_between_walls_A": 13.5, "polar_shift_of_each_row_A": [0.0, 0.138, 0.229, 0.258, 0.229, 0.138, 0.0, -0.138, -0.229, -0.258, -0.229, -0.138], "polar_shift_with_no_walls_A": 0.35}}, "walls that start on a row with an upper metal, in a period of 10 cells": {"the_stripes_vanish_in": ["LDA"], "energy_of_a_wall_meV_per_A": {"r²SCAN+rVV10": 46.2, "PBEsol": 9.51}, "width_A": {"r²SCAN+rVV10": 9.2}, "share_of_the_uniform_shift_that_the_stripes_reach": {"r²SCAN+rVV10": 0.98, "PBEsol": 0.23}, "r²SCAN+rVV10": {"distance_between_walls_A": 22.5, "polar_shift_of_each_row_A": [0.0, 0.171, 0.277, 0.323, 0.339, 0.342, 0.339, 0.323, 0.277, 0.171, 0.0, -0.171, -0.277, -0.323, -0.339, -0.342, -0.339, -0.323, -0.277, -0.171], "polar_shift_with_no_walls_A": 0.35}}, "walls that start between two rows, in a period of 6 cells": {"the_stripes_vanish_in": ["PBEsol", "LDA"], "energy_of_a_wall_meV_per_A": {"r²SCAN+rVV10": 42.69}, "share_of_the_uniform_shift_that_the_stripes_reach": {"r²SCAN+rVV10": 0.72}, "r²SCAN+rVV10": {"distance_between_walls_A": 13.5, "polar_shift_of_each_row_A": [-0.076, 0.076, 0.189, 0.253, 0.253, 0.189, 0.076, -0.076, -0.189, -0.253, -0.253, -0.189], "polar_shift_with_no_walls_A": 0.35}}, "walls that start between two rows, in a period of 10 cells": {"the_stripes_vanish_in": ["LDA"], "energy_of_a_wall_meV_per_A": {"r²SCAN+rVV10": 46.2, "PBEsol": 9.52}, "width_A": {"r²SCAN+rVV10": 8.3}, "share_of_the_uniform_shift_that_the_stripes_reach": {"r²SCAN+rVV10": 0.98, "PBEsol": 0.23}, "r²SCAN+rVV10": {"distance_between_walls_A": 22.5, "polar_shift_of_each_row_A": [-0.095, 0.095, 0.229, 0.307, 0.333, 0.342, 0.342, 0.333, 0.307, 0.229, 0.095, -0.095, -0.229, -0.307, -0.333, -0.342, -0.342, -0.333, -0.307, -0.229], "polar_shift_with_no_walls_A": 0.35}}, "lower_wall_in_the_wider_stripes": {"r²SCAN+rVV10": "too close to tell", "PBEsol": "too close to tell"}, "methods_agree_on_its_energy's_sign": "yes", "r²SCAN+rVV10_structure_of_the_wider_stripes_with_walls_between_two_rows": {"cell_A": [[4.7893, 0.0, 0.0], [0.0, 45.0052, 0.0], [0.0, 0.0, 18.0]], "fractional_positions": {"Sn": "0.0203 0.9999 0.5750; 0.5645 0.0501 0.4250; 0.0965 0.0999 0.5761; 0.6184 0.1500 0.4237; 0.1285 0.2000 0.5782; 0.6318 0.2499 0.4226; 0.1318 0.3001 0.5774; 0.6285 0.3500 0.4218; 0.1184 0.4000 0.5763; 0.5965 0.4501 0.4239; 0.0645 0.4999 0.5750; 0.5203 0.5501 0.4250; 0.9883 0.5999 0.5761; 0.4664 0.6500 0.4237; 0.9563 0.7000 0.5782; 0.4529 0.7499 0.4226; 0.9529 0.8001 0.5774; 0.4563 0.8500 0.4218; 0.9664 0.9000 0.5763; 0.4883 0.9501 0.4239", "Te": "0.5447 0.0497 0.5846; 0.0401 0.0003 0.4154; 0.5544 0.1494 0.5833; 0.0487 0.0994 0.4165; 0.5605 0.2500 0.5823; 0.0589 0.1997 0.4184; 0.5589 0.3503 0.5816; 0.0605 0.3000 0.4177; 0.5487 0.4506 0.5835; 0.0544 0.4006 0.4167; 0.5401 0.5497 0.5846; 0.0447 0.5003 0.4154; 0.5304 0.6494 0.5833; 0.0361 0.5994 0.4165; 0.5243 0.7500 0.5823; 0.0259 0.6997 0.4184; 0.5259 0.8503 0.5816; 0.0243 0.8000 0.4177; 0.5361 0.9506 0.5835; 0.0304 0.9006 0.4167"}}, "notes_on_the_results": {"doubts": ["In LDA even the wider stripes vanish as they relax, so no wall is given. Stripes that were wider still might survive.", "In PBEsol even the wider stripes stay under 90% of the uniform shift, so the walls overlap. Their energy then isn't a lone wall's, and no width is given."]}, "run_times": ["r²SCAN+rVV10 relaxation in VASP, 11 runs (4 to 40 atoms): 463 to 4,659 s each on 32 vCPUs (AMD EPYC, Intel Xeon).", "r²SCAN+rVV10 relaxation in VASP, 4 runs (4 atoms): 403 to 540 s each on 16 vCPUs (AMD EPYC).", "PBEsol relaxation in VASP, 3 runs (4 atoms): 72 to 445 s each on 8 vCPUs (AMD EPYC, Intel Xeon).", "PBEsol relaxation in VASP (4 atoms): 380 s on 16 vCPUs (AMD EPYC).", "PBEsol relaxation in VASP, 8 runs (24 to 40 atoms): 179 to 2,768 s each on 32 vCPUs (AMD EPYC, Intel Xeon).", "LDA relaxation in VASP, 3 runs (4 atoms): 121 to 412 s each on 8 vCPUs (AMD EPYC).", "LDA relaxation in VASP (4 atoms): 415 s on 16 vCPUs (AMD EPYC).", "LDA relaxation in VASP, 9 runs (24 to 40 atoms): 359 to 3,693 s each on 32 vCPUs (AMD EPYC, Intel Xeon)."]}